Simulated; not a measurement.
{"series": "The inversion domain boundary of the type IDB* on (1 0 -1 0) in wurtzite GaN, by free carriers", "what_changes": "the free carriers", "about": "These values are gathered from the members' own records, and the series may have further members that aren't given here. A pair of members is compared in the methods that have both. The methods disagree on it if two put it in opposite orders, each by more than any stated margin, and it's otherwise too close to tell if one is within that margin. Signs are counted likewise. A percentage is null where the mean size is within the margin. Agreement between methods doesn't show that they're right.", "quantities": [{"quantity": "the fault's energy, in mJ/m²", "methods_and_checks": [{"for": ["10×10²⁰ free electrons per cm³", "2×10²⁰ free electrons per cm³", "2×10²⁰ free holes per cm³", "10×10²⁰ free holes per cm³"], "about": "r²SCAN relaxed a member in the DFT code, with plane waves and PAW, and any other functional is a single point on that structure, scaled to its own volume but for HSE06 and TASK. The carriers have a uniform background of opposite charge in place of dopants, in the neutral crystal's lattice. The smearing weakens their binding, and a deep level can draw only on the carriers of this short cell. Boundaries of this sort haven't been checked against measurements. The effect of strain or of carriers hasn't been checked against measurements."}, {"for": ["none"], "about": "r²SCAN relaxed a member in the DFT code, with plane waves and PAW, and any other functional is a single point on that structure, scaled to its own volume but for HSE06 and TASK. Boundaries of this sort haven't been checked against measurements."}], "members": [{"member": "10×10²⁰ free electrons per cm³", "note": "In HSE06 the DFT code warned of excitonic_instability. That is a numerical caution on a cell with little or no gap, and not a finding. PBEsol gave no result, as its run crashed, or ran out of time or memory. LDA gave no result, as its run crashed, or ran out of time or memory.", "r2SCAN": 328.0, "HSE06": 314.0}, {"member": "2×10²⁰ free electrons per cm³", "note": "In HSE06 the DFT code warned of excitonic_instability. That is a numerical caution on a cell with little or no gap, and not a finding. PBEsol gave no result, as its run crashed, or ran out of time or memory. LDA gave no result, as its run crashed, or ran out of time or memory.", "r2SCAN": 324.0, "HSE06": 310.0}, {"member": "none", "r2SCAN": 323.0, "HSE06": 308.0, "PBEsol": 321.0, "LDA": 351.0}, {"member": "2×10²⁰ free holes per cm³", "note": "In HSE06 the DFT code warned of excitonic_instability. That is a numerical caution on a cell with little or no gap, and not a finding. PBEsol gave no result, as its run crashed, or ran out of time or memory. LDA gave no result, as its run crashed, or ran out of time or memory.", "r2SCAN": 323.0, "HSE06": 308.0}, {"member": "10×10²⁰ free holes per cm³", "note": "In HSE06 the DFT code warned of excitonic_instability. That is a numerical caution on a cell with little or no gap, and not a finding. PBEsol gave no result, as its run crashed, or ran out of time or memory. LDA gave no result, as its run crashed, or ran out of time or memory.", "r2SCAN": 323.0, "HSE06": 309.0}], "agreement": {"margin": 2.0, "all methods": {"on_each_member's_sign": {"agree": 5, "disagree": 0}, "on_each_pair's_order": {"agree": 4, "disagree": 0, "too_close_to_tell": 6}}, "HSE06 against r2SCAN": {"on_each_member's_sign": {"agree": 5, "disagree": 0}, "on_each_pair's_order": {"agree": 4, "disagree": 0, "too_close_to_tell": 6}, "mean_difference": -14.4, "mean_absolute_difference_as_percent_of_the_mean_size": 4.4, "mean_absolute_difference_in_changes_between_members_as_percent_of_their_mean_size": 27.3}}}]}